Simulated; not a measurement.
{"series": "Ordered monolayers: R–SH → RS* + ½ H₂; bare NiAl(110); 2.47 molecules per nm²", "what_changes": "the tail", "about": "These values are gathered from the members' own records, and the series may have further members that aren't given here. A pair of members is compared in the methods that have both. The methods disagree on it if two put it in opposite orders, each by more than any stated margin, and it's otherwise too close to tell if one is within that margin. Signs are counted likewise. A percentage is null where the mean size is within the margin. Agreement between methods doesn't show that they're right.", "quantities": [{"quantity": "the energy of the equation, per molecule, in eV", "methods_and_checks": ["Plane-wave PAW DFT in VASP 6.6.1, at 0 K with no vibrations. rev-vdW-DF2 relaxed the structures, and r²SCAN+rVV10, optB88-vdW and BEEF-vdW are single points on those. These calculations missed our marks against measured monolayers, as their changes of work function are off by 69 to 87%, mostly too negative, and their energies are unchecked. A second, harder search of 55 random layers found a packing over 0.1 eV lower for 3 of them, by up to 0.3 eV (16%). It moved their changes of work function, which depend strongly on the packing, by about 0.14 eV (12%) on average, and by up to 1.6 eV."], "members": [{"member": "R = 1H,1H,2H,2H-perfluorohexyl", "rev-vdW-DF2": -1.52, "r²SCAN+rVV10": -1.69, "optB88-vdW": -1.73, "BEEF-vdW": -1.26}, {"member": "R = 1H,1H,2H,2H-perfluorodecyl", "rev-vdW-DF2": -1.76, "r²SCAN+rVV10": -1.98, "optB88-vdW": -2.14, "BEEF-vdW": -1.64}], "agreement": {"margin": 0.1, "all methods": {"on_each_member's_sign": {"agree": 2, "disagree": 0}, "on_each_pair's_order": {"agree": 1, "disagree": 0}}, "r²SCAN+rVV10 against rev-vdW-DF2": {"on_each_member's_sign": {"agree": 2, "disagree": 0}, "on_each_pair's_order": {"agree": 1, "disagree": 0}, "mean_difference": -0.195, "mean_absolute_difference_as_percent_of_the_mean_size": 11.9, "mean_absolute_difference_in_changes_between_members_as_percent_of_their_mean_size": 20.8}, "optB88-vdW against rev-vdW-DF2": {"on_each_member's_sign": {"agree": 2, "disagree": 0}, "on_each_pair's_order": {"agree": 1, "disagree": 0}, "mean_difference": -0.295, "mean_absolute_difference_as_percent_of_the_mean_size": 18.0, "mean_absolute_difference_in_changes_between_members_as_percent_of_their_mean_size": 70.8}, "BEEF-vdW against rev-vdW-DF2": {"on_each_member's_sign": {"agree": 2, "disagree": 0}, "on_each_pair's_order": {"agree": 1, "disagree": 0}, "mean_difference": 0.19, "mean_absolute_difference_as_percent_of_the_mean_size": 11.6, "mean_absolute_difference_in_changes_between_members_as_percent_of_their_mean_size": 58.3}}}, {"quantity": "the change of work function, in eV", "methods_and_checks": ["Plane-wave PAW DFT in VASP 6.6.1, at 0 K with no vibrations. rev-vdW-DF2 relaxed the structures, and r²SCAN+rVV10, optB88-vdW and BEEF-vdW are single points on those. These calculations missed our marks against measured monolayers, as their changes of work function are off by 69 to 87%, mostly too negative, and their energies are unchecked. A second, harder search of 55 random layers found a packing over 0.1 eV lower for 3 of them, by up to 0.3 eV (16%). It moved their changes of work function, which depend strongly on the packing, by about 0.14 eV (12%) on average, and by up to 1.6 eV."], "members": [{"member": "R = 1H,1H,2H,2H-perfluorohexyl", "rev-vdW-DF2": -0.09, "r²SCAN+rVV10": -0.17, "optB88-vdW": -0.04, "BEEF-vdW": -0.01}, {"member": "R = 1H,1H,2H,2H-perfluorodecyl", "rev-vdW-DF2": 0.07, "r²SCAN+rVV10": -0.02, "optB88-vdW": 0.1, "BEEF-vdW": 0.15}], "agreement": {"margin": 0.3, "all methods": {"on_each_member's_sign": {"agree": 0, "disagree": 0, "too_close_to_tell": 2}, "on_each_pair's_order": {"agree": 0, "disagree": 0, "too_close_to_tell": 1}}, "r²SCAN+rVV10 against rev-vdW-DF2": {"on_each_member's_sign": {"agree": 0, "disagree": 0, "too_close_to_tell": 2}, "on_each_pair's_order": {"agree": 0, "disagree": 0, "too_close_to_tell": 1}, "mean_difference": -0.085, "mean_absolute_difference_as_percent_of_the_mean_size": null, "mean_absolute_difference_in_changes_between_members_as_percent_of_their_mean_size": null}, "optB88-vdW against rev-vdW-DF2": {"on_each_member's_sign": {"agree": 0, "disagree": 0, "too_close_to_tell": 2}, "on_each_pair's_order": {"agree": 0, "disagree": 0, "too_close_to_tell": 1}, "mean_difference": 0.04, "mean_absolute_difference_as_percent_of_the_mean_size": null, "mean_absolute_difference_in_changes_between_members_as_percent_of_their_mean_size": null}, "BEEF-vdW against rev-vdW-DF2": {"on_each_member's_sign": {"agree": 0, "disagree": 0, "too_close_to_tell": 2}, "on_each_pair's_order": {"agree": 0, "disagree": 0, "too_close_to_tell": 1}, "mean_difference": 0.08, "mean_absolute_difference_as_percent_of_the_mean_size": null, "mean_absolute_difference_in_changes_between_members_as_percent_of_their_mean_size": null}}}]}